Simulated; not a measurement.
{"property": "nucleation of a metal on a surface: a small cluster, flat against heaped", "metal": "Ti", "atoms": 4, "substrate": "Ag(111)", "series": ["Ti clusters on Ag(111), by the number of atoms", "Clusters of 4 atoms on Ag(111), by the metal", "Clusters of 4 Ti atoms, by the substrate"], "slab": "The slab was cut from the bulk crystal, and its lowest 32 atoms are held. Its cell has 64 atoms.", "method": "Plane-wave PAW DFT, with a dipole correction, a 3×3 k-mesh and 0.15 eV of Gaussian smearing, from which the energies are extrapolated to none. r²SCAN+rVV10 (cutoff 450 eV) chose the structures. RPBE (420 eV) and PBEsol (420 eV) relaxed those again wherever they give a value, with no wider search. Each of these has its own lattice constant. In the DFT code each final energy had a search for lower electronic states with collinear spins, which doesn't try every magnetic order. There is no spin–orbit, zero-point or thermal term, and no vibrations were calculated. The free atom is in each method's lowest state, which needn't be the real atom's.", "search": "The learned potentials PET-MAD-S v1.6.0 and PET-OMat-S v1.0.0 (with D3) relaxed 220 random, grown and altered starts, and any that split or came within 4.3 Å of its periodic image was dropped. r²SCAN+rVV10 at 450 eV on a 2×2 k-mesh shifted off Γ began to relax 10 of their low structures, and went on with 6, of which 3 had the full settings. A potential also chose some of the relaxations' steps, but every structure here ends on DFT's own forces (at most 0.06 eV/Å, or 0.08 in the other relaxed methods).", "definitions": "A cluster is heaped if an atom sits on top of others, or stands over 1.2 Å above one and clearly further from the slab, so an upright one counts. Any other is called flat, and can be tilted, puckered or even three-dimensional. Either may be a saddle. One under which a bond of the slab has parted counts apart, as reacted. Reactions, alloying and defects weren't searched for. But for their difference, the energies are of the lower of flat and heaped, and a positive binding is a gain.", "known_errors": "This method missed our own marks against measurements. In r²SCAN+rVV10, dimers' binding on metals had a median error of 47% (0.09 eV; always guessing the measured median gives 34%), too strong in 6 of 14, with the right sign in 10 of 11 changes over 0.1 eV. Lone atoms' binding, nearly all on metals, had a median error of 26% (0.53 eV; always guessing the measured median gives 15%), too strong in 21 of 26, with the right sign in 48 of 62 changes over 0.1 eV. Whether the flat cluster of six is the lower gave the observed wetting in 50 of 59 pairs, and wrongly said 'wets' in 9 and 'does not wet' in 0, while guessing that metals alone are wetted gets 50. No nitride, silica or passivated face was among these. A search of twice the effort from another seed, on 25 random pairs of this sort, ended over 0.1 eV lower for 8 of 129 structures and as much higher for 1 (by at most 1.2 eV, or 11% of that one's binding against free atoms). It found 6 forms that the first hadn't, and missed 3. With a denser mesh (and a metal one layer thicker) or a wider sheet, the binding per atom of 12 clusters of four against free atoms moved by at most 0.09 eV (2%). Heaped less flat moved by at most 0.11 eV (10% of its mean size), but for one case whose new search missed the lowest heap, by 2.0 eV.", "energies_eV": {"heaped less flat, for the whole cluster (positive if flat is lower)": {"r²SCAN+rVV10": 0.36, "RPBE": 0.02, "PBEsol": 0.47}, "binding per atom, against lone adatoms": {"r²SCAN+rVV10": 0.8, "RPBE": 1.09, "PBEsol": 1.19}, "binding of the last atom, against a lone adatom": {"r²SCAN+rVV10": 0.96, "RPBE": 1.31, "PBEsol": 1.55}, "energy per atom over the bulk metal": {"r²SCAN+rVV10": 1.53, "RPBE": 1.57, "PBEsol": 1.55}, "binding per atom, against free atoms": {"r²SCAN+rVV10": 3.34, "RPBE": 3.24, "PBEsol": 4.28}, "binding against two clusters, of 2 and 2 atoms": {"r²SCAN+rVV10": 1.82, "RPBE": 1.87, "PBEsol": 1.79}}, "agreement_on_the_sign": {"heaped less flat, for the whole cluster (positive if flat is lower)": "too close to tell, as a value is within 0.05 eV of zero", "binding per atom, against lone adatoms": "all 3 methods agree"}, "structures_in_r²SCAN+rVV10": {"surface_cell_ang": [[11.53, 0.0], [5.77, 9.99]], "flat": {"shape": "planar", "raised_atoms": 0, "distances_between_neighbours_ang": [2.49, 2.53, 2.58, 2.58, 2.76], "each_atom's_nearest_in_the_slab_ang": ["Ag 2.75, Ag 2.78, Ag 2.91", "Ag 2.81, Ag 2.84, Ag 2.87", "Ag 2.80, Ag 2.81, Ag 2.87", "Ag 2.74, Ag 2.78, Ag 2.93"], "heights_over_the_clean_slab's_highest_atom_but_H_ang": [2.22, 2.26, 2.22, 2.21], "largest_move_of_a_slab_atom_but_H_ang": 0.12, "bader_charge_e": 2.08, "atoms'_Hirshfeld_moments_muB": [1.9, -0.2, 0.9, -1.9], "moment_of_the_cell_muB": 0.7, "work_function_eV": 3.42, "binding_within_the_cluster_lifted_off_and_frozen_eV": 6.05, "binding_of_that_frozen_cluster_to_the_slab_eV": 7.32, "distance_to_its_periodic_image_ang": 7.7, "atoms_from_its_middle_ang": ["Ti -0.11 2.22 -0.01", "Ti 1.23 0.02 0.03", "Ti -1.34 0.01 -0.01", "Ti 0.22 -2.26 -0.02"], "nearest_slab_atoms_ang": ["Ag -0.06 -0.84 -2.34", "Ag -1.55 1.65 -2.28", "Ag 1.43 -3.42 -2.24", "Ag 1.43 1.66 -2.25", "Ag -2.96 -0.90 -2.20", "Ag 2.83 -0.93 -2.16", "Ag -0.04 4.13 -2.20", "Ag -1.48 -3.36 -2.13"]}, "heaped": {"shape": "three-dimensional", "raised_atoms": 1, "distances_between_neighbours_ang": [2.51, 2.51, 2.51, 2.6, 2.6, 2.6], "each_atom's_nearest_in_the_slab_ang": ["Ag 2.74, Ag 2.79, Ag 3.13", "Ag 2.74, Ag 2.79, Ag 3.13", "Ag 2.74, Ag 2.79, Ag 3.14", "Ag 4.36"], "heights_over_the_clean_slab's_highest_atom_but_H_ang": [2.21, 2.21, 2.21, 4.22], "largest_move_of_a_slab_atom_but_H_ang": 0.2, "atoms'_Hirshfeld_moments_muB": [1.1, 1.1, 1.1, 1.1], "moment_of_the_cell_muB": 4.6, "work_function_eV": 3.35, "binding_within_the_cluster_lifted_off_and_frozen_eV": 6.87, "binding_of_that_frozen_cluster_to_the_slab_eV": 6.14, "distance_to_its_periodic_image_ang": 9.3, "atoms_from_its_middle_ang": ["Ti -0.80 1.27 -0.50", "Ti -0.70 -1.32 -0.50", "Ti 1.50 0.05 -0.50", "Ti 0.00 0.00 1.51"], "nearest_slab_atoms_ang": ["Ag -1.49 -2.57 -2.81", "Ag 2.99 0.00 -2.80", "Ag -1.48 2.59 -2.81", "Ag 0.00 0.00 -2.85", "Ag -2.82 0.00 -2.53", "Ag 1.42 -2.44 -2.52", "Ag 1.42 2.45 -2.53"]}}, "lone_adatom": {"binding_against_the_free_atom_eV": {"r²SCAN+rVV10": 2.55, "RPBE": 2.15, "PBEsol": 3.09}, "in_r²SCAN+rVV10": {"each_atom's_nearest_in_the_slab_ang": ["Ag 2.72, Ag 2.72, Ag 2.73"], "heights_over_the_clean_slab's_highest_atom_but_H_ang": [2.07], "largest_move_of_a_slab_atom_but_H_ang": 0.08, "bader_charge_e": 0.83, "atoms'_Hirshfeld_moments_muB": [2.4], "moment_of_the_cell_muB": 2.9, "work_function_eV": 3.72}}, "free_atom's_unpaired_electrons": {"r²SCAN+rVV10": 4.0, "RPBE": 3.7, "PBEsol": 4.0}, "bulk_metal_cohesive_energy_eV": {"r²SCAN+rVV10": 4.87, "RPBE": 4.81, "PBEsol": 5.82}, "clean_slab_in_r²SCAN+rVV10": {"work_function_eV": 4.53}, "other_runs": "Those of the lone adatom, the clean slab and the other references are in this pair's record of two atoms, and each smaller cluster's in its own.", "run_times": ["search for a cluster's structures on the learned potential PET-MAD-S v1.6.0 (68 atoms): 424 s on 8 vCPUs (AMD EPYC).", "search for a cluster's structures on the learned potential PET-OMat-S v1.0.0 (68 atoms): 292 s on 8 vCPUs (AMD EPYC).", "r²SCAN+rVV10 points of a first look at a cluster (first steps chosen on PET-MAD-S v1.6.0, corrected to them), in the DFT code, 5 runs (68 atoms): 343 to 770 s each on 8 vCPUs (AMD EPYC, AMD EPYC 9755).", "r²SCAN+rVV10 points of a first look at a cluster (first steps chosen on PET-OMat-S v1.0.0, corrected to them), in the DFT code, 5 runs (68 atoms): 404 to 725 s each on 8 vCPUs (AMD EPYC, AMD EPYC 9755, Intel Xeon).", "r²SCAN+rVV10 points that relax a cluster (first steps chosen on PET-OMat-S v1.0.0, corrected to them), in the DFT code, 2 runs (68 atoms): 1,123 to 3,524 s each on 8 vCPUs (Intel Xeon).", "r²SCAN+rVV10 points that relax a cluster, with the search for lower states (first steps chosen on PET-OMat-S v1.0.0, corrected to them), in the DFT code, 3 runs (68 atoms): 2,371 to 6,835 s each on 16 vCPUs (AMD EPYC, Intel Xeon).", "RPBE points that relax a cluster, with the search for lower states (first steps chosen on PET-OMat-S v1.0.0, corrected to them), in the DFT code, 2 runs (68 atoms): 601 to 969 s each on 16 vCPUs (AMD EPYC, Intel Xeon).", "PBEsol points that relax a cluster, with the search for lower states (first steps chosen on PET-OMat-S v1.0.0, corrected to them), in the DFT code, 2 runs (68 atoms): 532 to 716 s each on 16 vCPUs (Intel Xeon).", "r²SCAN+rVV10 single points of a cluster lifted off its slab, with the search for lower states, in the DFT code, 2 runs (4 atoms): 329 to 378 s each on 8 vCPUs (AMD EPYC)."]}